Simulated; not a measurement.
{"reaction": "Cu(P(CH3)3)Cp + N2H4 → Cu(P(CH3)3)(NH2NH) + CpH", "what": "Protolysis in the gas: the NH2NH of N2H4 takes the place of Cp on Cu, and that leaves with its H.", "abbreviations": {"CpH": "cyclopentadiene, C5H6", "Cp": "cyclopentadienyl, C5H5"}, "about": "One reaction of two uncharged molecules in the gas. The first is a precursor for atomic layer or chemical vapour deposition, a fragment of one or the product of its earlier exchanges, and the other a co-reactant, etchant, by-product or radical that it may meet. Such reactions run where doses overlap, and are only analogues of those on a surface. The reaction was listed by rule, so the same pair may react faster in another way, and its molecules may never have been made. Each is taken as a monomer, though some, such as BH3 and many of Al's, dimerise. Formulas show which atoms are joined, and no multiple bonds.", "method": {"program": "PySCF 2.15.1, in Gaussian basis sets with density fitting. Elements beyond Kr have scalar-relativistic core potentials, and lighter ones no relativity.", "search": "The learned potential OrbMol-v2 searched each molecule's shapes, conformers and spins. It sought the path from random guesses with the bonds half made, and by drawing the free molecules together, and followed each saddle down on both sides. Isomers of one complex are taken to interconvert freely.", "structures": "The lowest few forms of each molecule and the lowest path's saddles were relaxed in ωB97X-D3(BJ), in def2-TZVP with def2-SVP on C and H. So were that path's intermediates, and the reactants' complex and the deepest one where the potential binds them by over 34 kJ/mol, in one whole spin. That functional also gave the harmonic vibrations (by finite differences), the dipoles, the Mayer bond orders and the Hirshfeld charges, whose free atoms are spherical, spin-restricted Hartree–Fock ones.", "energies": "Single points on those structures in def2-TZVPD, with no counterpoise correction. ωB97M-V is the main method, and each molecule has the spin that is lowest in it. Open shells are unrestricted, and so is a singlet saddle, pair's complex or molecule with a partly filled d shell, where ωB97X-D3(BJ) finds that lower. Those states were tested for stability only in that functional, from which the others start. The d⁰ molecules of Cr, Ru and Os were tested too, unless a doubt says otherwise, but are taken as open shells only where all four functionals prefer that by 8 kJ/mol or more, since exact exchange favours it. Other singlet molecules are restricted and untested. r²SCAN has no exact exchange, and usually puts barriers too low. Spin–orbit coupling is left out, but for the levels of free O, OH and halogen atoms, which are from separate first-order PBE0 runs in our DFT code.", "thermal_terms": "Ideal gases at 1 bar, of rigid rotors with unscaled harmonic vibrations, each in one conformer. The entropy of modes under about 100 cm⁻¹ is damped by Grimme's formula. All the methods share these terms.", "rates": "Transition-state theory from the free reactants over each saddle, with Eckart's tunnelling. That is in series with their meeting, as hard spheres 5 Å across, and with the products' parting, by detailed balance with such a meeting (or for a single product, with its falling apart at kT/h). They're forward rates, in the limit of high pressure, with any complex in a steady state. An error of 10 kJ/mol changes one eightfold at 300 °C. The shared entropies' error can be tenfold too, and isn't in the spread."}, "known_errors": ["Against measurements on small molecules, ωB97M-V missed three of our five marks. Its reaction enthalpies are off by 7 kJ/mol on average (8%) in 27 cases with no transition metal, which passed, and by 20 (24%) in 14 with one, which missed. Its 16 rates of abstraction are off threefold on average, which passed. Its 12 other rates are off twentyfold, and their changes between like cases by 106%, which missed. The worst are its only two of transition metals: Ti(NMe2)4 with NH3 is ten million times too slow, for no known reason, and Fe(CO)4 with H2, which changes spin, 20,000 times too fast. Its 20 activation energies are off by 7 kJ/mol (42%), which missed. In that order CCSD(T), which lacks that Ti case, is off by 6%, 16%, elevenfold, eightfold and 21%. Four more cases have no calculated rate. Nearly all the rates are of silanes and germanes, and none is of Mo, W, Ru, Rh or Ir, nor of an exchange between centres, a silylation, an addition to an oxo or a transfer of O.", "In 47 random cases with a rate, most of them small, a separate search from other random starts gave one over ten times higher in 1 (2%), by 300,000 times, and over ten times lower in 2.", "DFT refines only the potential's lowest saddle for a stage, unless that fails. "], "molecules": {"Cu(P(CH3)3)Cp": {"spin": "singlet", "reacting_bonds": ["Cu–C 2.22 Å, order 0.27; summed over that group's 5 donor atoms, 1.34"], "charges_e": ["Cu +0.28"], "dipole_D": 5.79, "symmetry_number": 1}, "N2H4": {"spin": "singlet", "reacting_bonds": ["H–N 1.02 Å, order 0.99"], "dipole_D": 2.04, "symmetry_number": 2}, "Cu(P(CH3)3)(NH2NH)": {"spin": "singlet", "reacting_bonds": ["Cu–N 1.83 Å, order 0.94"], "charges_e": ["Cu +0.23"], "dipole_D": 5.61, "symmetry_number": 1}, "CpH": {"spin": "singlet", "reacting_bonds": ["H–C 1.11 Å, order 0.92"], "dipole_D": 0.49, "symmetry_number": 2}}, "reaction_enthalpy_at_298_K_kJ_mol": {"ωB97M-V": 114.0, "PW6B95-D3(BJ)": 121.7, "PBE0-D3(BJ)": 114.2, "r²SCAN-D4": 114.4, "range": "7.7 kJ/mol, 7% of their mean size", "signs": "agree"}, "of_which_zero_point_kJ_mol": -4.5, "reaction_entropy_at_298_K_J_mol_K": 26.9, "ωB97M-V_reaction_free_energy_at_1_bar_kJ_mol": {"100 °C": 104.1, "200 °C": 101.7, "300 °C": 99.3, "400 °C": 97.0}, "paths": [{"whole_spin": "singlet", "tries": 168, "path": "The lowest found. A lower one may exist.", "stages": [{"saddle_between": "the reactants' complex and the products' complex, by descents on the potential, whose saddle is like this one", "imaginary_mode_cm-1": "302i", "enthalpy_over_the_free_reactants_at_298_K_kJ_mol": {"ωB97M-V": 95.5, "PW6B95-D3(BJ)": 95.5, "PBE0-D3(BJ)": 80.2, "r²SCAN-D4": 75.2, "range": "20.3 kJ/mol, 23% of their mean size", "signs": "agree"}, "of_which_zero_point_kJ_mol": -5.3, "entropy_at_298_K_J_mol_K": -169.8, "parting": ["Cu–C 2.74 Å, order 0.07; summed over that group's 5 donor atoms, 0.20", "H–N 1.66 Å, order 0.20"], "forming": ["Cu–N 1.89 Å, order 0.78; summed over that group's 2 donor atoms, 0.81", "H–C 1.21 Å, order 0.70"], "charge_on_the_first_reactants_atoms_e": 0.26, "structure_Å": "Cu 0.00 0.00 0.00; C 1.14 1.79 -2.65; H 0.90 2.49 -3.46; H 1.49 0.84 -3.08; H 1.96 2.20 -2.04; P -0.30 1.46 -1.58; C -1.58 0.97 -2.79; H -1.71 1.73 -3.58; H -1.29 0.01 -3.25; H -2.53 0.82 -2.27; C -0.83 3.14 -1.12; H -0.08 3.59 -0.45; H -1.78 3.10 -0.58; H -0.94 3.79 -2.01; C -1.06 0.50 2.92; H -0.35 0.76 3.71; C -1.62 -0.84 2.69; H -1.87 -1.50 3.54; C -2.58 -0.66 1.58; H -3.21 -1.45 1.17; C -2.45 0.61 1.09; H -2.99 1.02 0.24; C -1.49 1.33 1.92; H -1.20 2.38 1.79; N 0.59 -1.46 1.05; H -0.71 -1.34 2.08; H 0.66 -2.38 0.64; N 1.72 -1.33 1.93; H 2.31 -0.56 1.62; H 1.36 -1.03 2.84"}], "lowest_complexes_found": [{"what": "the products' complex", "enthalpy_over_the_free_reactants_at_298_K_kJ_mol": {"ωB97M-V": 72.9, "PW6B95-D3(BJ)": 82.0, "PBE0-D3(BJ)": 63.6, "r²SCAN-D4": 46.2, "range": "35.8 kJ/mol, 54% of their mean size", "signs": "agree"}, "entropy_at_298_K_J_mol_K": -167.1, "parting": ["Cu–C 2.05 Å, order 0.51; summed over that group's 5 donor atoms, 1.04", "H–N 2.77 Å, order 0.02"], "forming": ["Cu–N 1.88 Å, order 0.75", "H–C 1.10 Å, order 0.91"], "charge_on_the_first_reactants_atoms_e": 0.35}]}], "rates": {"°C": [100, 200, 300, 400], "log10_rate_constant_cm3_per_molecule_and_s": {"ωB97M-V": [-28.7, -25.8, -23.8, -22.4], "PW6B95-D3(BJ)": [-28.7, -25.8, -23.8, -22.4], "PBE0-D3(BJ)": [-26.6, -24.1, -22.4, -21.2], "r²SCAN-D4": [-25.9, -23.5, -22.0, -20.8], "range": [2.8, 2.3, 1.8, 1.6]}, "ωB97M-V_log10_chance_per_collision": [-19.3, -16.4, -14.5, -13.1], "ωB97M-V_limited_at_300_°C_by": "a saddle", "ωB97M-V_tunnelling_factor_at_the_highest_saddle": [1.0, 1.0, 1.0, 1.0]}, "run_times": ["search over shapes, conformers and spins, with the learned potential OrbMol-v2, 4 runs (6 to 24 atoms): 16 to 96 s each on 4 vCPUs (AMD EPYC).", "ωB97X-D3(BJ) relaxations and vibrations, and single points in four functionals, in PySCF, 2 runs (19 to 24 atoms): 1,339 to 1,854 s each on 8 vCPUs (AMD EPYC, Intel Xeon).", "ωB97X-D3(BJ) relaxations and vibrations, and single points in four functionals, in PySCF, 2 runs (6 to 11 atoms): 35 to 154 s each on 4 vCPUs (AMD EPYC).", "search for a reaction's path, with the learned potential OrbMol-v2, 2 runs (30 atoms): 1,613 to 1,787 s each on 16 vCPUs (AMD EPYC).", "ωB97X-D3(BJ) saddle search and vibrations, and single points in four functionals, in PySCF (30 atoms): 3,293 s on 16 vCPUs (AMD EPYC).", "ωB97X-D3(BJ) relaxation of a complex, its vibrations, and single points in four functionals, in PySCF (30 atoms): 3,948 s on 16 vCPUs (AMD EPYC)."]}